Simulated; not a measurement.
{"formula": "Ti3Rh", "space_group": "Immm", "property": "altermagnetism and spin splitting", "method": {"name": "r²SCAN", "program": "dft", "known_error": "Its classing of a given order agreed with a second analysis for all 137 antiferromagnets in our tests, so it is as sure as the calculated order and structure."}, "caution": "The crystal's structure or ground state is in some doubt; see the notes after the results.", "values": {"is_altermagnet": false, "largest_spin_moment_within_a_sphere_μB": 0.24}, "structure": {"cell": {"a": 3.092, "b": 4.432, "c": 9.111}, "sites": [["Ti", "2a", 0, 0, 0], ["Ti", "4j", 0.5, 0, 0.2624], ["Rh", "2c", 0.5, 0.5, 0]], "relaxed_in": "r²SCAN", "starting_structure": "a guess, made by putting other elements into another crystal's structure, and relaxing or resizing it with learned potentials"}, "ground_state": {"method": "r²SCAN", "program": "dft", "energy_above_hull_meV_per_atom": 24, "magnetic_order": "antiferromagnetic", "kind_of_order_is_decided_in_this_method": false}, "notes_on_the_results": {"notes": ["In the calculated order, spins are opposed in half of the Ti2–Ti2 pairs at 2.71 Å and in all at 3.09 Å. An element's sites are numbered as they come in the structure. The real crystal's pattern can be another.", "It isn't an altermagnet, since a translation takes one spin's atoms to the other's, which makes the two spins' bands the same at every k-point. None of the orders that were searched is one.", "The remaining notes are on the crystal's structure and ground state.", "The magnetic order is undecided, since the lowest states are too close to rank with confidence. Only some starts reach its moments, and DFT often gives such a metal moments that the real one lacks, so this one's may not be real.", "In its magnetic order, a distortion strains the crystal by up to 0.2%, which is averaged out in the structure that is given."]}}